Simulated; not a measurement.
{"reaction": "Ru(CH3)Cp(CO) + SiH2Cl2 → RuH(SiHCl2)(CH3)Cp(CO)", "what": "Oxidative addition in the gas: the metal inserts into the Si–H bond of SiH2Cl2.", "abbreviations": {"Cp": "cyclopentadienyl, C5H5"}, "about": "One reaction of two uncharged molecules in the gas. The first is a precursor for atomic layer or chemical vapour deposition, a fragment of one or the product of its earlier exchanges, and the other a co-reactant, etchant, by-product or radical that it may meet. Such reactions run where doses overlap, and are only analogues of those on a surface. The reaction was listed by rule, so the same pair may react faster in another way, and its molecules may never have been made. Each is taken as a monomer, though some, such as BH3 and many of Al's, dimerise. Formulas show which atoms are joined, and no multiple bonds.", "method": {"program": "PySCF 2.15.1, in Gaussian basis sets with density fitting. Elements beyond Kr have scalar-relativistic core potentials, and lighter ones no relativity.", "search": "The learned potential OrbMol-v2 searched each molecule's shapes, conformers and spins. It sought the path from random guesses with the bonds half made, and by drawing the free molecules together, and followed each saddle down on both sides. Isomers of one complex are taken to interconvert freely.", "structures": "The lowest few forms of each molecule and the lowest path's saddles were relaxed in ωB97X-D3(BJ), in def2-TZVP with def2-SVP on C and H. So were that path's intermediates, and the reactants' complex and the deepest one where the potential binds them by over 34 kJ/mol, in one whole spin. That functional also gave the harmonic vibrations (by finite differences), the dipoles, the Mayer bond orders and the Hirshfeld charges, whose free atoms are spherical, spin-restricted Hartree–Fock ones.", "energies": "Single points on those structures in def2-TZVPD, with no counterpoise correction. ωB97M-V is the main method, and each molecule has the spin that is lowest in it. Open shells are unrestricted, and so is a singlet saddle, pair's complex or molecule with a partly filled d shell, where ωB97X-D3(BJ) finds that lower. Those states were tested for stability only in that functional, from which the others start. The d⁰ molecules of Cr, Ru and Os were tested too, unless a doubt says otherwise, but are taken as open shells only where all four functionals prefer that by 8 kJ/mol or more, since exact exchange favours it. Other singlet molecules are restricted and untested. r²SCAN has no exact exchange, and usually puts barriers too low. Spin–orbit coupling is left out, but for the levels of free O, OH and halogen atoms, which are from separate first-order PBE0 runs in our DFT code.", "thermal_terms": "Ideal gases at 1 bar, of rigid rotors with unscaled harmonic vibrations, each in one conformer. The entropy of modes under about 100 cm⁻¹ is damped by Grimme's formula. All the methods share these terms.", "rates": "Transition-state theory from the free reactants over each saddle, with Eckart's tunnelling. That is in series with their meeting, as hard spheres 5 Å across, and with the products' parting, by detailed balance with such a meeting (or for a single product, with its falling apart at kT/h). They're forward rates, in the limit of high pressure, with any complex in a steady state. An error of 10 kJ/mol changes one eightfold at 300 °C. The shared entropies' error can be tenfold too, and isn't in the spread."}, "known_errors": ["Against measurements on small molecules, ωB97M-V missed three of our five marks. Its reaction enthalpies are off by 7 kJ/mol on average (8%) in 27 cases with no transition metal, which passed, and by 20 (24%) in 14 with one, which missed. Its 16 rates of abstraction are off threefold on average, which passed. Its 12 other rates are off twentyfold, and their changes between like cases by 106%, which missed. The worst are its only two of transition metals: Ti(NMe2)4 with NH3 is ten million times too slow, for no known reason, and Fe(CO)4 with H2, which changes spin, 20,000 times too fast. Its 20 activation energies are off by 7 kJ/mol (42%), which missed. In that order CCSD(T), which lacks that Ti case, is off by 6%, 16%, elevenfold, eightfold and 21%. Four more cases have no calculated rate. Nearly all the rates are of silanes and germanes, and none is of Mo, W, Ru, Rh or Ir, nor of an exchange between centres, a silylation, an addition to an oxo or a transfer of O.", "In 47 random cases with a rate, most of them small, a separate search from other random starts gave one over ten times higher in 1 (2%), by 300,000 times, and over ten times lower in 2.", "DFT refines only the potential's lowest saddle for a stage, unless that fails. "], "molecules": {"Ru(CH3)Cp(CO)": {"spin": "singlet", "charges_e": ["Ru +0.32"], "dipole_D": 2.62, "symmetry_number": 1}, "SiH2Cl2": {"spin": "singlet", "reacting_bonds": ["Si–H 1.47 Å, order 0.94"], "charges_e": ["Si +0.35"], "dipole_D": 1.23, "symmetry_number": 2}, "RuH(SiHCl2)(CH3)Cp(CO)": {"spin": "singlet", "reacting_bonds": ["Ru–Si 2.31 Å, order 0.86", "Ru–H 1.60 Å, order 0.62"], "charges_e": ["Ru +0.31"], "dipole_D": 4.6, "symmetry_number": 1}}, "the_parted_bond_in_the_product": "Si–H 1.91 Å, order 0.28", "reaction_enthalpy_at_298_K_kJ_mol": {"ωB97M-V": -176.3, "PW6B95-D3(BJ)": -170.9, "PBE0-D3(BJ)": -186.9, "r²SCAN-D4": -185.4, "range": "16.0 kJ/mol, 9% of their mean size", "signs": "agree"}, "of_which_zero_point_kJ_mol": 13.0, "reaction_entropy_at_298_K_J_mol_K": -195.5, "ωB97M-V_reaction_free_energy_at_1_bar_kJ_mol": {"100 °C": -102.9, "200 °C": -82.7, "300 °C": -62.6, "400 °C": -42.6}, "paths": [{"whole_spin": "singlet", "tries": 80, "path": "The lowest found. A lower one may exist.", "stages": [{"no_barrier": "On the potential the free reactants can fall together into the product with no barrier. ωB97X-D3(BJ) single points at 20 places on that approach, from +6 to -211 kJ/mol over those molecules in their lowest spins, show none over 4 kJ/mol, though one between two of them wouldn't show, and that functional and basis tend to bind more than ωB97M-V does."}], "lowest_complexes_found": [{"what": "the reactants' complex", "enthalpy_over_the_free_reactants_at_298_K_kJ_mol": {"ωB97M-V": -62.3, "PW6B95-D3(BJ)": -61.4, "PBE0-D3(BJ)": -63.1, "r²SCAN-D4": -52.1, "range": "11.0 kJ/mol, 18% of their mean size", "signs": "agree"}, "entropy_at_298_K_J_mol_K": -196.6, "parting": ["Si–H 1.48 Å, order 0.95"], "forming": ["Ru–Si 2.40 Å, order 0.67", "Ru–H 3.26 Å, order 0.00"], "other_bonds_between_the_two": ["Ru–Cl 2.39 Å, order 0.72", "C–Si 2.66 Å, order 0.16", "C–Si 2.90 Å, order 0.15"], "charge_on_the_first_reactants_atoms_e": 0.36}]}], "rates": {"no_saddle": "The methods enter only by the reaction's free energy, so their agreement says nothing of the rate's error.", "°C": [100, 200, 300, 400], "log10_rate_constant_cm3_per_molecule_and_s": {"hard spheres": [-9.6, -9.5, -9.5, -9.4]}, "ωB97M-V_log10_chance_per_collision": [0.0, 0.0, 0.0, 0.0], "ωB97M-V_limited_at_300_°C_by": "the reactants' meeting, so this is only a ceiling, and the need to line up can make the real rate far lower"}, "doubts": ["A single product has to lose its energy in collisions, so at a reactor's low pressure the rate can be far lower, or the product may fall apart in another way."], "notes_on_the_results": {"doubts": ["In the product the parted bond is only 0.44 Å longer than it was, so some of it remains, as a bridge or as in a σ complex."]}, "run_times": ["search over shapes, conformers and spins, with the learned potential OrbMol-v2, 3 runs (5 to 22 atoms): 13 to 188 s each on 4 vCPUs (AMD EPYC, Intel Xeon).", "ωB97X-D3(BJ) relaxations and vibrations, and single points in four functionals, in PySCF (17 atoms): 2,009 s on 8 vCPUs (AMD EPYC).", "ωB97X-D3(BJ) relaxations and vibrations, and single points in four functionals, in PySCF (5 atoms): 66 s on 4 vCPUs (AMD EPYC).", "ωB97X-D3(BJ) relaxations and vibrations, and single points in four functionals, in PySCF (22 atoms): 7,459 s on 16 vCPUs (Intel Xeon).", "search for a reaction's path, with the learned potential OrbMol-v2 (22 atoms): 991 s on 16 vCPUs (AMD EPYC).", "ωB97X-D3(BJ) single points along a path, in PySCF (22 atoms): 1,009 s on 16 vCPUs (AMD EPYC).", "ωB97X-D3(BJ) relaxation of a complex, its vibrations, and single points in four functionals, in PySCF (22 atoms): 3,155 s on 16 vCPUs (AMD EPYC)."]}